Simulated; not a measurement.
{"formula": "Ba3Y2MoO9", "space_group": "P-3m1", "property": "elastic stiffness", "method": {"name": "r²SCAN, from the stresses under strains of about 1% with the atoms relaxed, at 0 K", "program": "dft", "known_error": "In our tests of r²SCAN on semiconductors and insulators without moments, the bulk modulus was typically 6% from the measured one (167 crystals), and the shear modulus 4%, mostly too high (57)."}, "notes": ["The constants are the independent ones, in Voigt's notation, with x along a and y in the plane of a and b.", "The first three moduli are a polycrystal's, as Hill's means of Reuss's and Voigt's bounds, and they give the sound speeds and the Debye temperature. The hydrostatic bulk modulus is a single crystal's, in the limit of zero pressure. The minimum conductivity is Cahill's estimate of what vibrations alone would carry in the same solid fully disordered, at high temperature, and isn't the crystal's.", "An elastically stable crystal can still have unstable vibrations.", "The remaining notes are on the crystal's structure and ground state.", "The gap in r²SCAN is typically 20 to 30% too narrow, by our tests."], "caution": "The crystal's structure or ground state is in some doubt; see the notes after the results.", "values": {"bulk_modulus_GPa": 130, "shear_modulus_GPa": 71.4, "young_modulus_GPa": 181, "poisson_ratio": 0.27, "elastically_stable": true, "elastic_constants_GPa": {"C11": 222, "C12": 80.6, "C13": 87.0, "C33": 217, "C44": 81.8, "C14": -22.1}, "density_g_per_cm3": 5.93, "hydrostatic_bulk_modulus_GPa": 130, "bulk_modulus_bounds_GPa": [130, 130], "shear_modulus_bounds_GPa": [68.7, 74.1], "universal_anisotropy_index": 0.4, "bulk_over_shear_modulus": 1.82, "young_moduli_along_x_y_z_GPa": [167, 167, 167], "linear_compressibilities_along_x_y_z_per_TPa": [2.57, 2.57, 2.54], "longitudinal_sound_speed_km_per_s": 6.17, "transverse_sound_speed_km_per_s": 3.47, "mean_sound_speed_km_per_s": 3.86, "debye_temperature_K": 461, "minimum_lattice_thermal_conductivity_W_per_m_K": 1.2}, "structure": {"cell": {"a": 6.036, "c": 7.364}, "sites": [["Ba", "1a", 0, 0, 0], ["Ba", "2d", "1/3", "2/3", 0.3155], ["Y", "2d", "1/3", "2/3", 0.8288], ["Mo", "1b", 0, 0, 0.5], ["O", "3e", 0.5, 0, 0], ["O", "6i", 0.1512, 0.8488, 0.6493]], "relaxed_in": "r²SCAN", "starting_structure": "a guess, made by putting other elements into another crystal's structure, and relaxing or resizing it with learned potentials"}, "ground_state": {"method": "r²SCAN", "program": "dft", "energy_above_hull_meV_per_atom": 9, "magnetic_order": "none"}, "notes_on_the_results": {"notes": ["The remaining notes are on the crystal's structure and ground state.", "The crystal lies 9 meV per atom above another structure of this formula, one built by analogy with a form of Ba₃Er₂MoO₉, in space group C2/c."]}, "run_times": {"this_property": ["r²SCAN relaxation in a fixed cell for the elastic constants, 5 runs (15 atoms, 100 k-points): from 6 s (1 step) to 17 s (6 steps) on 16 vCPUs (AMD EPYC), summing to 71 s."]}}